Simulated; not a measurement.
{"formula": "Gd6NiCl10", "space_group": "P-1", "property": "magnetic ground state among collinear orders", "method": {"name": "r²SCAN+rVV10", "program": "dft", "known_error": "On compounds whose moments are Gd's in our tests, it told rightly whether a magnet has a net moment or is an antiferromagnet in 74 of 88, and gave a net moment to 14 of the 68 antiferromagnets. Its competing phases and elements may have used any of our builds. Put on one zero, their energies agreed within 0.13 meV per atom in nine of ten, but about one magnetic run in fifty ended in another state."}, "notes": ["The moments are spins alone, and a site's is that within a sphere whose radius is about 0.4 of its atom's shortest bond.", "A label such as Gd1 counts that element's sites, in the structure's order."], "caution": "Some of these results are doubtful; see the notes after them.", "values": {"magnetic_order": "antiferromagnetic", "kind_of_order_is_decided_in_this_method": true, "net_moment_μB_per_formula_unit": 0.0, "site_moments_μB": {"Gd1": [7.01, -7.01], "Gd2": [7.02, -7.02], "Gd3": [7.03, -7.03]}, "list_of_orders": [{"order": "spins opposed in all of the Gd1–Gd2 pairs at 3.71 Å, none at 3.73 Å, all of the Gd2–Gd2 pairs at 4.24 Å, all of the Gd1–Gd1 pairs at 4.31 Å, all of the Gd1–Gd3 pairs at 4.34 Å, all of the Gd2–Gd3 pairs at 5.59 Å, none of the Gd1–Gd2 pairs at 5.62 Å and none at 5.74 Å", "energy_meV_per_magnetic_atom": -32}, {"order": "the ground state's order (spins opposed in all of the Gd1–Gd2 pairs at 3.71 Å, none at 3.73 Å, all of the Gd2–Gd2 pairs at 4.24 Å, all of the Gd1–Gd1 pairs at 4.31 Å, none of the Gd1–Gd3 pairs at 4.34 Å, all of the Gd2–Gd3 pairs at 5.59 Å, none of the Gd1–Gd2 pairs at 5.62 Å and all at 5.74 Å)", "energy_meV_per_magnetic_atom": -31}, {"order": "spins opposed in all of the Gd1–Gd2 pairs at 3.71 Å, none at 3.73 Å, all of the Gd2–Gd2 pairs at 4.24 Å, none of the Gd1–Gd1 pairs at 4.31 Å, none of the Gd1–Gd3 pairs at 4.34 Å, all of the Gd2–Gd3 pairs at 5.59 Å, all of the Gd1–Gd2 pairs at 5.62 Å and all at 5.74 Å", "energy_meV_per_magnetic_atom": -31}, {"order": "parallel spins", "energy_meV_per_magnetic_atom": 0}]}, "structure": {"cell": {"a": 7.04, "b": 8.78, "c": 8.751, "alpha": 110.89, "beta": 97.14, "gamma": 107.52}, "sites": [["Gd", "2i", 0.0158, 0.6828, 0.8878], ["Gd", "2i", 0.1325, 0.0458, 0.7484], ["Gd", "2i", 0.3782, 0.1525, 0.1992], ["Ni", "1a", 0, 0, 0], ["Cl", "2i", 0.0949, 0.3699, 0.834], ["Cl", "2i", 0.1922, 0.7276, 0.6318], ["Cl", "2i", 0.2603, 0.0751, 0.4598], ["Cl", "2i", 0.3844, 0.4802, 0.2842], ["Cl", "2i", 0.4445, 0.8248, 0.0764]], "relaxed_in": "r²SCAN+rVV10", "starting_structure": "a guess, made by putting other elements into another crystal's structure, and relaxing or resizing it with learned potentials"}, "ground_state": {"method": "r²SCAN+rVV10", "program": "dft", "energy_above_hull_meV_per_atom": 5}, "notes_on_the_results": {"notes": ["By their coarse meshes of k-points, the list's energies can be several meV off.", "Spins are parallel out to 3.66 Å, and opposed in half of the Gd1–Gd2 pairs at 3.71 Å and in all of the Gd2–Gd3 pairs at 3.76 Å. The pairs that Cl bridges at over 140° are Gd–Cl–Gd at 5.59 Å (171°) and 5.75 Å (178°), all opposed; and Gd–Cl–Gd at 5.62 Å (173°), all parallel.", "This is the lowest state found from 47 collinear starts. The list's distances and energies, per Gd, are from rougher runs with fewer k-points, on the structure relaxed from parallel spins. With the two compared states relaxed and with the full k-points, this state lies 32 meV per Gd below parallel spins. The list leaves out further states, from −31 up. In the list, the state at 0 is a metal.", "At its size, the gap in r²SCAN+rVV10 is typically 20 to 40% too narrow, by our tests, and can be under half the real one."]}}